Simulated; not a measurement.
{"formula": "FrCa2Ta3O10", "space_group": "P4/mmm", "property": "relaxed structure and formation energy", "method": {"name": "r²SCAN", "program": "dft", "known_error": "On oxides and halides in our tests, it missed measured formation enthalpies by 0.07 eV per atom and volumes by 1% on average."}, "notes": ["A learned potential took the relaxation's first steps, and DFT finished it. No distortion of lower symmetry was looked for, except any that an order of spins or orbitals brings, so the crystal may be unstable against one.", "The values with spin–orbit coupling rest on a further run, with no atom moved. All the others leave it out.", "The hull is built from a list of measured and predicted phases of these elements, in the same method. Most of those were relaxed by a learned potential and then loosely by DFT, which in a few left the potential's cell as it was.", "A label such as Ta1 counts that element's sites, in the structure's order.", "Our list of phases has no other structure of this formula, so none was compared.", "Nearly all the compounds of Fr from which the hull is built are copies of like elements' compounds, so a missing competing phase is likelier than usual.", "Francium has no stable isotope, so this crystal is radioactive.", "The gap in r²SCAN is typically 20 to 30% too narrow, by our tests."], "values": {"formation_energy_eV_per_atom": -3.139, "energy_above_hull_meV_per_atom": 31, "band_gap_eV": 2.69, "gap_is_direct": false, "least_direct_gap_eV": 3.1, "density_g_per_cm3": 7.06, "volume_Å3_per_atom": 14.79, "magnetic_order": "none", "formation_energy_with_spin_orbit_eV_per_atom": -3.136, "band_gap_with_spin_orbit_eV": 2.67, "least_direct_gap_with_spin_orbit_eV": 3.04, "dimensions_of_bonding": 3, "is_polar": false, "nearest_neighbours_Å": {"Ta–O": 1.78, "Ca–O": 2.49, "Fr–O": 3.25}, "neighbours": {"Fr": "8 O at 3.25 Å [FrO₈ cube]", "Ca": "12 O (4 at 2.49, 4 at 2.79 and 4 at 2.99 Å) [CaO₁₂ cuboctahedron]", "Ta1": "6 O (2 at 1.95 and 4 at 1.96 Å) [TaO₆ octahedron]", "Ta2": "6 O (1 at 1.78, 4 at 2.00 and 1 at 2.28 Å) [TaO₆ octahedron, uneven bonds, angles 78 to 102°]", "O1": "2 Ta at 1.96 Å (180° apart) and 4 Ca at 2.99 Å", "O2": "1 Ta at 1.78 Å and 4 Fr at 3.25 Å", "O3": "2 Ta at 1.95 and 2.28 Å (180° apart) and 4 Ca at 2.79 Å", "O4": "2 Ta at 2.00 Å (156° apart) and 2 Ca at 2.49 Å"}, "shortest_distances_of_other_pairs_Å": {"Ca–Ta": 3.39, "Fr–Fr": 3.92, "Ca–Ca": 3.92, "Ta–Ta": 3.92}, "lowest_mixture_of_other_formulas": [{"formula": "Ca2Ta2O7", "space_group": "P2_1", "share_of_atoms": 0.688, "formation_energy_eV_per_atom": -3.328, "structure_is_by_analogy": true}, {"formula": "Fr8Ta6O19", "space_group": "I4/m", "share_of_atoms": 0.188, "formation_energy_eV_per_atom": -2.728, "structure_is_by_analogy": true}, {"formula": "Fr3Ta5O14", "space_group": "Pbam", "share_of_atoms": 0.125, "formation_energy_eV_per_atom": -2.963, "structure_is_by_analogy": true}], "energy_above_that_mixture_meV_per_atom": 31}, "structure": {"cell": {"a": 3.917, "c": 15.427}, "sites": [["Fr", "1a", 0, 0, 0], ["Ca", "2g", 0, 0, 0.3532], ["Ta", "1d", 0.5, 0.5, 0.5], ["Ta", "2h", 0.5, 0.5, 0.226], ["O", "2e", 0, 0.5, 0.5], ["O", "2h", 0.5, 0.5, 0.1107], ["O", "2h", 0.5, 0.5, 0.3737], ["O", "4i", 0, 0.5, 0.2531]], "relaxed_in": "r²SCAN", "before_relaxation": {"source": "a guess, made by putting other elements into another crystal's structure, with its cell estimated from like compounds, by learned potentials and a fit to DFT's volumes", "space_group": "P4/mmm", "cell": {"a": 3.917, "c": 15.438}, "sites": [["Fr", "1a", 0, 0, 0], ["Ca", "2g", 0, 0, 0.3532], ["Ta", "1d", 0.5, 0.5, 0.5], ["Ta", "2h", 0.5, 0.5, 0.2241], ["O", "2e", 0, 0.5, 0.5], ["O", "2h", 0.5, 0.5, 0.1083], ["O", "2h", 0.5, 0.5, 0.3733], ["O", "4i", 0, 0.5, 0.2522]]}}, "notes_on_the_results": {"notes": ["Through its 12 O, Ca shares faces with 5 Ca and 8 Ta, and corners with 8 Ca. Through its 6 O, Ta1 shares faces with 8 Ca, and corners with 6 Ta (Ta–O–Ta 180°). Through its 6 O, Ta2 shares faces with 4 Ca, and corners with 5 Ta (Ta–O–Ta 156 to 180°). That count leaves out Fr.", "The formation energy is relative to bcc Fr (a calculated form, as the solid has never been made), fcc Ca, bcc Ta and O₂ molecules.", "The relaxed crystal is itself among the listed phases, one built by analogy with a form of CsCa₂Ta₃O₁₀.", "No moments survive from a start with parallel spins.", "The band gap is indirect, from A to Γ. The least direct gap lies at Γ."]}, "run_times": {"relaxation_and_ground_state": ["The learned potential PET-MAD, first guess at the structure, which DFT may not use (16 atoms): 20 s on 4 vCPUs (Intel Xeon).", "r²SCAN single point, 3 runs (16 atoms): from 13 s (32 k-points) to 32 s (36 k-points, spin-polarised) on 4 vCPUs (Intel Xeon), summing to 73 s.", "r²SCAN relaxation (16 atoms, 36 k-points, 8 steps): 1.8 min on 4 vCPUs (Intel Xeon).", "r²SCAN single point with band energies, 2 runs (16 atoms, 36 k-points): 11 s (bands at 6 k-points) and 21 s (bands at 41 k-points) on 4 vCPUs (Intel Xeon).", "r²SCAN+SOC single point with band energies (16 atoms, 32 k-points, bands at 10 k-points): 14 s on 16 vCPUs (AMD EPYC).", "Together these used 19 vCPU-minutes."]}}